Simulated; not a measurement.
{"material": "amorphous As₁₄Sb₁₀Si₉S₆₇", "family": "chalcogenide glasses", "design": {"Ge": 0, "As": 14, "Sb": 10, "Si": 9, "Ga": 0, "chalcogens": {"S": 100}}, "nominal_atomic_percent": {"As": 14, "Sb": 10, "Si": 9, "S": 67.0}, "method": "One small cell of this glass. Two learned potentials were used, both NEPs fitted to r²SCAN-D3. The second is the first, fitted further with 1,739 structures of Sb with S, Se or Te. The second quenched this cell from the melt, at the density of its own larger glasses. The first's quench, which is also among the runs, only gave the glass's own record its density. r²SCAN-D3 in the DFT code relaxed the atoms without spin, with the volume held, and HSE06 was run on the result. A gap lies between a cell's highest filled and lowest empty levels at Γ. The gap without tail states leaves about four orbitals per hundred atoms out of each band. The formation energy is from the elements' crystals, with no correction. The quench is many orders of magnitude faster than any real melt's, and the glass has no hydrogen or pores, so a deposited film may be denser or lighter. This composition may crystallise or unmix when it is really melted. The potentials' structures are approximate, which can leave the gaps a little too narrow, and the second's haven't been compared with measurements. No glass with Sb and without Ge was compared with measurements.", "check_against_measurements": "None of these values has been checked against measurements.", "atoms_in_the_cell": {"As": 12, "S": 54, "Sb": 8, "Si": 7}, "shows_crystalline_order": false, "formation_energy_ev_per_atom": -0.243, "r2scan_gap_ev": null, "r2scan_gap_without_tail_states_ev": 2.307, "hse06_gap_ev": null, "hse06_gap_without_tail_states_ev": 2.934, "relaxation": {"converged": true, "largest_force_left_ev_per_angstrom": 0.04}, "structure_from_the_learned_potential": {"cubic_cell_side_angstrom": 13.086, "positions_angstrom": {"As": [[9.85, 11.416, 3.169], [6.668, 12.103, 11.606], [11.717, 3.413, 7.563], [12.997, 0.575, 7.252], [6.95, 0.239, 2.621], [5.397, 1.868, 10.334], [3.316, 2.776, 1.59], [1.588, 5.524, 11.161], [0.258, 12.505, 3.55], [3.283, 10.126, 9.853], [11.692, 8.363, 6.322], [9.211, 8.556, 12.891]], "S": [[3.562, 6.702, 0.461], [3.734, 7.637, 6.084], [8.811, 12.867, 11.425], [10.735, 7.578, 11.404], [12.379, 2.184, 2.207], [5.668, 8.554, 2.906], [7.898, 11.964, 4.188], [7.066, 6.14, 0.396], [7.207, 11.108, 0.59], [11.16, 1.335, 8.331], [2.673, 10.072, 0.681], [0.227, 3.967, 2.694], [9.922, 3.958, 6.228], [5.003, 10.216, 8.357], [1.062, 7.705, 11.561], [5.022, 3.915, 11.277], [13.046, 2.485, 5.986], [9.439, 4.248, 11.574], [12.614, 6.501, 7.236], [0.145, 12.728, 11.277], [4.751, 12.656, 2.592], [11.933, 2.29, 0.213], [1.617, 4.344, 1.268], [0.952, 7.421, 8.452], [1.557, 1.299, 8.682], [1.385, 10.57, 4.105], [6.941, 7.459, 7.271], [4.951, 7.277, 10.215], [12.791, 11.568, 1.562], [4.966, 4.621, 7.809], [10.688, 9.266, 8.116], [7.672, 1.942, 7.683], [3.831, 12.992, 5.823], [7.851, 9.153, 10.045], [0.498, 8.014, 1.88], [2.097, 5.822, 8.942], [1.522, 10.833, 8.552], [6.367, 1.899, 4.163], [2.921, 2.431, 3.792], [6.602, 0.255, 7.463], [2.258, 0.956, 0.864], [3.511, 12.228, 10.676], [11.35, 12.331, 4.662], [4.681, 1.077, 7.262], [5.778, 0.905, 12.398], [9.853, 0.057, 1.671], [9.926, 7.169, 5.417], [12.628, 4.738, 10.658], [10.556, 10.373, 12.873], [5.684, 5.337, 4.672], [10.82, 5.363, 5.045], [10.081, 7.706, 1.723], [9.316, 4.137, 2.177], [7.615, 2.379, 9.704]], "Sb": [[9.461, 7.436, 9.231], [6.347, 5.275, 9.704], [1.002, 1.832, 12.043], [7.867, 3.648, 0.267], [11.351, 5.307, 12.699], [5.523, 8.257, 0.461], [4.029, 6.883, 3.736], [8.225, 6.328, 2.618]], "Si": [[4.456, 1.01, 4.109], [5.304, 6.286, 6.54], [1.635, 12.56, 9.749], [1.969, 8.093, 0.322], [9.141, 11.881, 0.151], [1.054, 10.053, 2.099], [6.109, 8.53, 8.98]]}}, "structure_relaxed_by_dft": {"cubic_cell_side_angstrom": 13.086, "positions_angstrom": {"As": [[10.037, 11.194, 3.14], [7.301, 12.704, 11.346], [11.511, 3.233, 7.489], [0.316, 0.835, 6.949], [7.138, 0.164, 2.828], [5.193, 2.06, 10.454], [3.589, 2.35, 1.756], [1.881, 5.997, 11.04], [0.12, 12.379, 3.882], [2.933, 10.082, 9.859], [11.389, 7.82, 6.183], [9.254, 8.878, 12.485]], "S": [[4.094, 6.973, 0.572], [3.014, 6.901, 6.041], [9.376, 0.573, 11.66], [10.636, 7.764, 11.041], [12.607, 2.568, 2.201], [4.961, 8.661, 3.704], [7.934, 11.462, 4.01], [7.394, 6.12, 12.561], [7.548, 11.488, 0.201], [11.351, 1.007, 7.91], [2.727, 10.184, 0.834], [0.63, 4.262, 2.554], [9.853, 3.342, 5.863], [4.442, 10.025, 8.142], [0.925, 7.693, 12.206], [4.758, 3.982, 11.538], [0.226, 2.928, 6.111], [10.045, 4.116, 10.891], [11.887, 6.388, 7.904], [0.088, 0.062, 11.304], [4.972, 12.539, 2.571], [12.149, 2.649, 0.215], [2.214, 4.194, 1.267], [0.03, 7.826, 8.797], [1.814, 1.362, 8.625], [1.697, 10.772, 4.418], [6.391, 7.28, 7.242], [4.795, 7.469, 10.42], [12.86, 11.33, 1.886], [4.379, 4.533, 8.17], [10.164, 9.214, 7.445], [7.44, 1.865, 7.724], [4.056, 12.47, 5.865], [7.582, 9.415, 9.55], [1.094, 7.916, 2.492], [1.879, 7.068, 8.966], [1.12, 10.946, 8.756], [6.475, 1.651, 4.477], [2.978, 2.05, 3.919], [6.727, 13.041, 7.718], [2.269, 0.78, 0.827], [3.399, 12.127, 10.79], [11.261, 11.834, 4.956], [4.695, 0.375, 7.54], [5.855, 1.028, 12.357], [10.177, 0.055, 1.893], [9.588, 6.633, 5.385], [0.051, 4.78, 10.627], [10.806, 10.567, 12.556], [5.624, 5.077, 4.888], [10.452, 4.894, 4.679], [9.812, 7.995, 1.417], [9.637, 4.173, 1.36], [7.401, 2.4, 9.72]], "Sb": [[9.181, 7.54, 8.998], [5.97, 5.369, 9.865], [1.273, 2.086, 12.089], [8.26, 3.747, 12.568], [11.433, 5.223, 12.543], [5.718, 8.705, 1.374], [3.859, 6.476, 3.781], [7.796, 6.626, 1.828]], "Si": [[4.604, 0.703, 4.263], [4.797, 5.926, 6.629], [1.577, 12.711, 9.859], [2.301, 8.098, 0.699], [9.58, 12.185, 0.083], [1.351, 10.043, 2.469], [5.763, 8.54, 8.865]]}}, "notes_on_the_results": {"why_null": "Values of r2scan_gap_ev and hse06_gap_ev that aren't known to be sound are left out."}, "run_times": ["the first learned potential's quench at 0.5 K/ps in LAMMPS, 4 melts to a run, 4 runs (400 atoms): 4,534 to 6,207 s each on 4 vCPUs (AMD EPYC, Intel Xeon).", "the second learned potential's quench at 0.5 K/ps in LAMMPS, 16 melts to a run: 5,872 s on 16 vCPUs (AMD EPYC).", "the second learned potential's quench of small cells in LAMMPS, 6 cells to a run: 122 s on 8 vCPUs (AMD EPYC).", "r²SCAN-D3 relaxation of the atoms in the DFT code, 6 cells to a run: 557 s on 16 vCPUs (Intel Xeon).", "HSE06 single point, 6 cells to a run: 196 s on 16 vCPUs (Intel Xeon).", "r²SCAN-D3 single point, 6 cells to a run: 97 s on 16 vCPUs (Intel Xeon)."]}